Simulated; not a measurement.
{"material": "I4/mcm CuAl₂(110) on Pm-3m ScF₃(100)", "family": "metals on semiconductors and insulators", "design": {"substrate": "ScF3", "film": "CuAl2", "fit": 1}, "method": "One abrupt interface between two stoichiometric slabs in vacuum, at 0 K, with the film strained to the substrate. Indices are on the axes of each space group's standard setting. Each crystal was relaxed beforehand in r²SCAN+rVV10 in VASP. The learned potential PET-MAD ranked its faces and endings, and with D3 chose the arrangement, and but for magnetic metals and some other magnets set the film's thinning and inner displacements and each slab's far face, which DFT holds as they are. r²SCAN+rVV10 in our DFT code (PAW, 480 eV, dipole correction) relaxed up to 6 Å on each side of the interface, and the same atoms of each slab alone, for up to three pairs of endings. The values are those of the pair with the highest work of separation less the cost of its two cuts, which is the potential's less what the bare slabs gain in DFT. Band edges are those of the unstrained bulk crystals in HSE06, plus any spin–orbit shift from r²SCAN in VASP, lined up by the atoms' potentials in each slab's middle, and followed to the interface along any field there.", "check_against_measurements": {"summary": "The barriers were compared with published measurements on 249 pairs, whatever face was measured and with a pair's two barriers related by its measured gap, and were 0.45 eV off for electrons and 0.53 for holes (root mean square), with the largest misses on wide gaps. Their differences between two substrates under one metal beat predicting none, though for electrons only narrowly without the gaps of over 5 eV, but those between two metals on one substrate didn't: they were 0.44 eV off against 0.38, though 70% of those measured at 0.2 eV or more had the right sign. The works were compared with those of 62 pairs, mostly from liquid drops on ceramics or glass and then raised by 28% (the median by which the solid metals' calculated surface energies exceed their liquids' measured surface tensions), and were 0.76 J/m² too high on average, most of all on nitrides, SiC and diamond, and their differences were worse than predicting none (1.04 against 0.54 J/m²). The dipole is unchecked. Where two metals' barriers were calculated to differ by 0.65 eV or more, the measured difference was typically a third of that, so a ranking of metals is the calculation's, and may not hold in real contacts. The 25 electron barriers that were calculated at 0.6 eV or less, with 1.5 eV or more for holes, were 0.5 eV too low on average. About a fifth of the library was added after this comparison: most of its magnets, ordered alloys and semimetals, every crystal of over 24 atoms, and those with Pr, Nd or a noble gas. Eleven electron barriers with those metals, seven of them Cr's, were then 0.77 eV off, or 0.43 without Cr on BN, which was 2.2 eV too low. Three more were stopped unfinished.", "properties": {"electron barrier": {"bar": "missed, with an error in a change of substrate of 0.63 eV, against a bar of 0.40 and 1.31 for predicting no change", "least_change_taken_as_resolved": "0.65 eV"}, "hole barrier": {"bar": "missed, with an error in a change of substrate of 0.80 eV, against a bar of 0.40 and 1.71 for predicting no change", "least_change_taken_as_resolved": "0.8 eV"}}, "failed": {"a barrier's change between two metals on one substrate": "an error of 0.44 eV, against a bar of 0.40 and 0.38 for predicting no change", "work of separation": "an error in a change of 1.04 J/m², against a bar of 0.45 and 0.54 for predicting no change"}}, "known_limit": "Against measurements of liquid metals on crystals with a gap, this method's works of separation did worse than predicting no change. They are those of ideal, clean faces, and can be many times the measured ones, above all on diamond, SiC and nitrides.", "warnings": ["Nothing tests how far the two crystals would react in time, or whether this interface could be grown. Other faces, endings or oxygen contents can give very different values."], "caution": "Some of these results are doubtful; see the notes after them.", "substrate": {"formula": "ScF3", "space_group": "Pm-3m", "lattice_lengths_A": [4.032, 4.032, 4.032], "face": "(100)", "cells_in_the_ending": 2, "outer_planes_before_relaxing": "F, Sc₂F₄ at 2.0 Å", "on_the_relaxed_bare_face": "each element's outermost atom lies at a depth of 0.0 Å for F and 1.8 Å for Sc", "hse06_gap_eV": 8.79, "r2scan_rvv10_gap_without_spin_orbit_coupling_eV": 6.98, "spin_orbit_coupling_included": false, "bare_ionisation_energy_eV": 11.95, "bare_electron_affinity_eV": 3.15}, "film": {"formula": "CuAl2", "space_group": "I4/mcm", "lattice_lengths_A": [5.99, 5.99, 4.791], "face": "(110)", "cells_in_the_ending": 1, "outer_planes_before_relaxing": "Al, Cu₂ at 0.8 Å, Al at 1.5 Å, Al₂ at 2.9 Å", "on_the_relaxed_bare_face": "each element's outermost atom lies at a depth of 0.0 Å for Al and 0.6 Å for Cu", "note": "The lattice lengths are the unstrained crystal's, and the bare levels the strained film's.", "bare_work_function_eV": 4.41}, "fit": "5 cells of CuAl₂(110) on 6 of ScF₃(100), with [1-13] along [001], in 97.5 Å² and 210 atoms; the film is strained by −0.3% and −3.6% in the plane and +1.6% along its normal", "values": {"electron_barrier_eV": 1.19, "hole_barrier_eV": 7.6, "work_of_separation_J_per_m2": 0.62, "shortest_distance_across_A": 1.77, "interface_dipole_eV": 0.06}, "standard_errors": {}, "definitions": {"electron_barrier_eV": "The substrate's conduction edge less the Fermi level.", "hole_barrier_eV": "The Fermi level less the substrate's valence edge.", "work_of_separation_J_per_m2": "The energy to part the interface into two relaxed slabs, with the film still strained.", "shortest_distance_across_A": "The shortest distance between an atom of the substrate and one of the film.", "interface_dipole_eV": "How far joining raises the film's levels against the substrate's, from where a common vacuum level puts them."}, "search": ["the learned potential PET-MAD, with D3's dispersion, relaxed 32 placings of 2 pairs of endings, and has a work of separation of 0.88 J/m² for this one", "ScF₃(100) is made neutral by a partly filled outer plane, and ends, before relaxing and in 2 cells of its face, in F, Sc₂F₄ at 2.0 Å", "CuAl₂ ends, before relaxing and in one cell of its face, in Al, Cu₂ at 0.8 Å, Al at 1.5 Å, Al₂ at 2.9 Å"], "other_endings": ["in the same DFT with CuAl₂ ending in Al₂, Al at 1.3 Å, Cu₂ at 2.1 Å, Al at 2.9 Å, which ranks 0.09 J/m² behind: electron barrier 1.44 eV, hole barrier 7.35 eV, dipole −0.12 eV and work of separation 0.54 J/m², with a bare work function of 4.48 eV for CuAl₂ and Al–F nearest across (its joined cell's furthest atom, of F, moved 0.87 Å)"], "bonding": "shortest distance across 1.77 Å (Al–F, the film's atom first); contacts within 1.17 times their covalent radii and 0.7 Å of both atoms' shortest: Al–F 3.1 per nm² at 1.77–1.81 Å", "structure": {"cell_A": [[0.0, 8.063, 0.0], [-12.095, -4.032, 0.0], [0.0, 0.0, 46.08]], "symbols": "F Sc F F Sc F F F F Sc F F Sc F F F F Sc F F Sc F F F F Sc F F Sc F F F F Sc F F Sc F F F F Sc F F Sc F F F F Sc F F Sc F F F F Sc F F Sc F F F F Sc F F Sc F F F F Sc F F Sc F F F F Sc F F Sc F F F F Sc F F Sc F F F F Sc F F Sc F F F F Sc F F Sc F F F F Sc F F Sc F F F Al Al Al Cu Cu Al Al Al Al Cu Cu Al Al Al Al Cu Cu Al Al Al Al Cu Cu Al Al Al Al Cu Cu Al Al Al Al Cu Cu Al Al Al Al Cu Cu Al Al Al Al Cu Cu Al Al Al Al Cu Cu Al Al Al Al Cu Cu Al Al Al Al Cu Cu Al Al Al Al Cu Cu Al Al Al Al Cu Cu Al Al Al Al Cu Cu Al Al Al Al Cu Cu Al", "substrate_atoms": 120, "positions_from_the_learned_potential_A": [[-8.05, 0.03, 6.51], [-8.06, -0.0, 8.34], [-6.1, 4.04, 8.42], [-8.08, -2.07, 8.41], [-8.06, 4.03, 8.64], [-10.03, 4.02, 8.44], [-8.06, 2.06, 8.44], [-8.07, 0.0, 10.53], [-8.06, 4.04, 10.56], [-8.06, -0.0, 12.55], [-6.05, 4.03, 12.55], [-8.06, -2.02, 12.55], [-8.06, 4.03, 12.55], [-10.08, 4.03, 12.55], [-8.06, 2.02, 12.55], [-8.06, -0.0, 14.57], [-8.06, 4.03, 14.57], [-8.06, -0.0, 16.58], [-6.05, 4.03, 16.58], [-8.06, -2.02, 16.58], [-8.06, 4.03, 16.58], [-10.08, 4.03, 16.58], [-8.06, 2.02, 16.58], [-8.06, -0.0, 18.6], [-8.06, 4.03, 18.6], [-8.06, -0.0, 20.61], [-6.05, 4.03, 20.61], [-8.06, -2.02, 20.61], [-8.06, 4.03, 20.61], [-10.08, 4.03, 20.61], [-8.06, 2.02, 20.61], [-8.13, 0.08, 22.72], [-8.17, 4.02, 22.69], [-8.08, 0.04, 24.66], [-6.02, 3.97, 24.46], [-8.11, -1.96, 24.74], [-8.04, 4.06, 24.66], [-10.07, 4.04, 24.95], [-8.09, 2.04, 24.92], [-7.37, 4.28, 26.55], [-12.08, -4.0, 6.51], [-0.0, 8.06, 8.34], [-10.13, 0.01, 8.42], [-0.02, 6.0, 8.41], [-0.0, 4.03, 8.64], [-1.97, 4.02, 8.44], [-12.09, -1.97, 8.44], [-0.01, 0.0, 10.53], [-12.09, 0.01, 10.56], [0.0, 0.0, 12.55], [-10.08, -0.0, 12.55], [-0.0, 6.05, 12.55], [0.0, 4.03, 12.55], [-2.02, 4.03, 12.55], [0.0, 2.02, 12.55], [0.0, 0.0, 14.57], [0.0, 4.03, 14.57], [0.0, 0.0, 16.58], [-10.08, -0.0, 16.58], [-0.0, 6.05, 16.58], [0.0, 4.03, 16.58], [-2.02, 4.03, 16.58], [0.0, 2.02, 16.58], [0.0, 0.0, 18.6], [0.0, 4.03, 18.6], [0.0, 0.0, 20.61], [-10.08, -0.0, 20.61], [-0.0, 6.05, 20.61], [0.0, 4.03, 20.61], [-2.02, 4.03, 20.61], [0.0, 2.02, 20.61], [-12.03, 3.99, 22.73], [-11.97, 0.0, 22.69], [-12.07, 4.0, 24.68], [-10.09, 0.01, 24.96], [-12.06, 2.01, 24.9], [-0.02, 4.01, 24.66], [-2.04, 4.1, 24.4], [-12.06, -2.06, 24.78], [-0.77, 3.88, 26.53], [-4.02, 4.06, 6.51], [-4.03, 4.03, 8.34], [-2.07, 0.01, 8.42], [-4.05, 1.97, 8.41], [-4.03, -0.0, 8.64], [-6.0, -0.01, 8.44], [-4.03, 6.1, 8.44], [-4.04, 4.03, 10.53], [-4.03, 0.01, 10.56], [-4.03, 4.03, 12.55], [-2.02, -0.0, 12.55], [-4.03, 2.02, 12.55], [-4.03, 0.0, 12.55], [-6.05, 0.0, 12.55], [-4.03, 6.05, 12.55], [-4.03, 4.03, 14.57], [-4.03, 0.0, 14.57], [-4.03, 4.03, 16.58], [-2.02, -0.0, 16.58], [-4.03, 2.02, 16.58], [-4.03, 0.0, 16.58], [-6.05, 0.0, 16.58], [-4.03, 6.05, 16.58], [-4.03, 4.03, 18.6], [-4.03, 0.0, 18.6], [-4.03, 4.03, 20.61], [-2.02, -0.0, 20.61], [-4.03, 2.02, 20.61], [-4.03, 0.0, 20.61], [-6.05, 0.0, 20.61], [-4.03, 6.05, 20.61], [-4.05, 4.04, 22.65], [-4.04, 0.0, 22.66], [-4.03, 4.04, 24.58], [-1.98, -0.03, 24.76], [-3.97, 2.04, 24.78], [-4.03, 0.01, 24.62], [-6.08, 0.04, 24.76], [-4.08, 6.03, 24.79], [-4.02, 0.02, 26.58], [-10.14, -3.3, 39.57], [-0.44, 7.5, 39.57], [-10.12, 2.1, 38.37], [-10.12, -1.93, 37.41], [-8.91, 4.12, 37.39], [-11.33, 4.12, 36.67], [-8.94, 2.72, 35.28], [-11.29, 1.48, 35.28], [-11.32, 4.11, 33.96], [-8.91, 4.11, 33.17], [-10.12, -1.93, 33.15], [-10.12, 2.1, 32.35], [-10.15, -3.32, 31.04], [-0.43, 7.52, 31.01], [-10.13, 2.1, 29.65], [-0.45, 6.12, 28.91], [-11.3, 0.09, 28.95], [-11.34, 4.12, 28.33], [-2.88, 0.73, 39.57], [-5.28, -0.56, 39.57], [-2.86, 6.13, 38.37], [-2.86, 2.1, 37.41], [-1.65, 0.08, 37.39], [-4.07, 0.08, 36.67], [-1.68, 6.75, 35.28], [-4.03, 5.51, 35.28], [-4.07, 0.08, 33.96], [-1.66, 0.08, 33.15], [-2.87, 2.1, 33.15], [-2.86, 6.12, 32.27], [-2.89, 0.71, 31.03], [-5.25, -0.55, 31.03], [-2.85, 6.06, 29.52], [-5.28, 6.1, 28.95], [-4.07, 4.11, 28.54], [-4.07, 0.08, 28.34], [-0.46, 4.76, 39.57], [-2.86, 3.47, 39.57], [-0.44, 2.1, 38.37], [-0.44, 6.13, 37.41], [-11.33, 0.08, 37.39], [-1.65, 4.12, 36.67], [-11.36, -1.31, 35.28], [-1.61, 1.48, 35.28], [-1.65, 4.11, 33.96], [-11.33, 0.09, 33.17], [-0.45, 6.13, 33.14], [-0.45, 2.1, 32.35], [-0.48, 4.73, 31.02], [-2.86, 3.49, 31.0], [-0.46, 2.14, 29.66], [-2.85, 2.12, 28.95], [-1.64, 0.09, 28.89], [-1.6, 4.05, 28.11], [-7.72, 0.73, 39.57], [-10.12, -0.56, 39.57], [-7.7, -1.93, 38.37], [-7.7, 2.1, 37.41], [-6.49, 0.08, 37.39], [-8.91, 0.08, 36.67], [-6.52, -1.31, 35.28], [-8.87, -2.55, 35.28], [-8.9, 0.08, 33.96], [-6.48, 0.09, 33.16], [-7.69, 2.1, 33.14], [-7.69, -1.93, 32.35], [-7.71, 0.7, 31.02], [-10.08, -0.55, 31.04], [-7.68, -1.97, 29.65], [-10.12, -1.93, 28.9], [-8.94, 4.1, 28.96], [-8.89, 0.09, 28.34], [-5.3, 4.76, 39.57], [-7.7, 3.47, 39.57], [-5.28, 2.1, 38.37], [-5.28, 6.13, 37.41], [-4.07, 4.12, 37.39], [-6.49, 4.12, 36.67], [-4.1, 2.72, 35.28], [-6.45, 1.48, 35.28], [-6.49, 4.11, 33.96], [-4.07, 4.11, 33.15], [-5.27, 6.13, 33.15], [-5.27, 2.11, 32.27], [-5.26, 4.74, 31.0], [-7.65, 3.51, 31.04], [-5.29, 2.16, 29.52], [-7.7, 2.11, 28.96], [-6.5, 0.07, 28.87], [-6.53, 4.16, 28.13]], "relaxed_positions_A": [[-8.05, 0.03, 6.51], [-8.06, -0.0, 8.34], [-6.1, 4.04, 8.42], [-8.08, -2.07, 8.41], [-8.06, 4.03, 8.64], [-10.03, 4.02, 8.44], [-8.06, 2.06, 8.44], [-8.07, 0.0, 10.53], [-8.06, 4.04, 10.56], [-8.06, 0.0, 12.55], [-6.05, 4.03, 12.55], [-8.06, -2.02, 12.55], [-8.06, 4.03, 12.55], [-10.08, 4.03, 12.55], [-8.06, 2.02, 12.55], [-8.06, 0.0, 14.57], [-8.06, 4.03, 14.57], [-8.06, 0.0, 16.58], [-6.05, 4.03, 16.58], [-8.06, -2.02, 16.58], [-8.06, 4.03, 16.58], [-10.08, 4.03, 16.58], [-8.06, 2.02, 16.58], [-8.06, 0.0, 18.6], [-8.06, 4.03, 18.6], [-8.06, 0.0, 20.61], [-6.05, 4.03, 20.61], [-8.06, -2.02, 20.61], [-8.06, 4.03, 20.61], [-10.08, 4.03, 20.61], [-8.06, 2.02, 20.61], [-8.12, 0.06, 22.66], [-8.13, 4.05, 22.62], [-8.1, 0.05, 24.69], [-6.0, 3.99, 24.29], [-8.09, -1.95, 24.63], [-8.02, 4.08, 24.62], [-10.05, 4.04, 24.75], [-8.08, 2.06, 24.74], [-7.24, 4.28, 26.45], [-12.08, -4.0, 6.51], [-0.0, 8.06, 8.34], [-10.13, 0.01, 8.42], [-0.02, 6.0, 8.41], [-0.0, 4.03, 8.64], [-1.97, 4.02, 8.44], [-12.09, -1.97, 8.44], [-0.01, 0.0, 10.53], [-12.09, 0.01, 10.56], [0.0, 0.0, 12.55], [-10.08, 0.0, 12.55], [0.0, 6.05, 12.55], [0.0, 4.03, 12.55], [-2.02, 4.03, 12.55], [0.0, 2.02, 12.55], [0.0, 0.0, 14.57], [0.0, 4.03, 14.57], [0.0, 0.0, 16.58], [-10.08, 0.0, 16.58], [0.0, 6.05, 16.58], [0.0, 4.03, 16.58], [-2.02, 4.03, 16.58], [0.0, 2.02, 16.58], [0.0, 0.0, 18.6], [0.0, 4.03, 18.6], [0.0, 0.0, 20.61], [-10.08, 0.0, 20.61], [0.0, 6.05, 20.61], [0.0, 4.03, 20.61], [-2.02, 4.03, 20.61], [0.0, 2.02, 20.61], [-12.05, 4.0, 22.67], [-12.02, -0.0, 22.62], [-12.07, 4.01, 24.69], [-10.12, 0.03, 24.75], [-12.09, 2.0, 24.74], [-0.06, 4.01, 24.62], [-2.07, 4.1, 24.26], [-12.08, -2.04, 24.65], [-0.87, 3.87, 26.44], [-4.02, 4.06, 6.51], [-4.03, 4.03, 8.34], [-2.07, 0.01, 8.42], [-4.05, 1.97, 8.41], [-4.03, -0.0, 8.64], [-6.0, -0.01, 8.44], [-4.03, 6.1, 8.44], [-4.04, 4.03, 10.53], [-4.03, 0.01, 10.56], [-4.03, 4.03, 12.55], [-2.02, 0.0, 12.55], [-4.03, 2.02, 12.55], [-4.03, 0.0, 12.55], [-6.05, 0.0, 12.55], [-4.03, 6.05, 12.55], [-4.03, 4.03, 14.57], [-4.03, 0.0, 14.57], [-4.03, 4.03, 16.58], [-2.02, 0.0, 16.58], [-4.03, 2.02, 16.58], [-4.03, 0.0, 16.58], [-6.05, 0.0, 16.58], [-4.03, 6.05, 16.58], [-4.03, 4.03, 18.6], [-4.03, 0.0, 18.6], [-4.03, 4.03, 20.61], [-2.02, 0.0, 20.61], [-4.03, 2.02, 20.61], [-4.03, 0.0, 20.61], [-6.05, 0.0, 20.61], [-4.03, 6.05, 20.61], [-4.05, 4.04, 22.6], [-4.04, 0.0, 22.6], [-4.03, 4.04, 24.58], [-2.0, -0.02, 24.64], [-3.99, 2.05, 24.67], [-4.04, 0.01, 24.59], [-6.08, 0.04, 24.64], [-4.07, 6.04, 24.68], [-4.04, 0.03, 26.53], [-10.13, -3.32, 39.59], [-0.44, 7.49, 39.59], [-10.12, 2.09, 38.39], [-10.12, -1.94, 37.43], [-8.91, 4.1, 37.41], [-11.33, 4.1, 36.69], [-8.94, 2.71, 35.29], [-11.29, 1.47, 35.3], [-11.32, 4.1, 33.97], [-8.9, 4.1, 33.18], [-10.11, -1.95, 33.14], [-10.11, 2.09, 32.32], [-10.15, -3.32, 31.0], [-0.4, 7.51, 30.97], [-10.11, 2.09, 29.6], [-0.44, 6.1, 28.86], [-11.28, 0.08, 28.91], [-11.34, 4.1, 28.14], [-2.88, 0.71, 39.59], [-5.28, -0.57, 39.59], [-2.86, 6.12, 38.39], [-2.86, 2.09, 37.43], [-1.65, 0.07, 37.41], [-4.07, 0.07, 36.69], [-1.68, 6.74, 35.29], [-4.03, 5.5, 35.3], [-4.07, 0.07, 33.97], [-1.65, 0.07, 33.15], [-2.86, 2.09, 33.14], [-2.86, 6.12, 32.3], [-2.89, 0.71, 30.99], [-5.24, -0.57, 30.99], [-2.85, 6.06, 29.52], [-5.29, 6.09, 28.9], [-4.06, 4.1, 28.58], [-4.06, 0.07, 28.3], [-0.46, 4.75, 39.59], [-2.86, 3.46, 39.59], [-0.44, 2.09, 38.39], [-0.44, 6.12, 37.43], [-11.33, 0.07, 37.41], [-1.65, 4.1, 36.69], [-11.36, -1.32, 35.29], [-1.61, 1.47, 35.3], [-1.65, 4.1, 33.97], [-11.32, 0.07, 33.18], [-0.44, 6.12, 33.12], [-0.44, 2.09, 32.34], [-0.47, 4.72, 30.99], [-2.84, 3.48, 30.96], [-0.42, 2.09, 29.62], [-2.84, 2.1, 28.9], [-1.63, 0.07, 28.85], [-1.58, 4.05, 28.09], [-7.72, 0.71, 39.59], [-10.12, -0.57, 39.59], [-7.7, -1.95, 38.39], [-7.7, 2.09, 37.43], [-6.49, 0.07, 37.41], [-8.91, 0.07, 36.69], [-6.52, -1.32, 35.29], [-8.87, -2.56, 35.3], [-8.9, 0.07, 33.97], [-6.48, 0.07, 33.15], [-7.69, 2.08, 33.12], [-7.69, -1.95, 32.34], [-7.73, 0.69, 30.97], [-10.08, -0.57, 31.0], [-7.7, -1.95, 29.62], [-10.11, -1.95, 28.83], [-8.94, 4.09, 28.91], [-8.89, 0.07, 28.15], [-5.3, 4.75, 39.59], [-7.7, 3.46, 39.59], [-5.28, 2.09, 38.39], [-5.28, 6.12, 37.43], [-4.07, 4.1, 37.41], [-6.49, 4.1, 36.69], [-4.1, 2.71, 35.29], [-6.45, 1.47, 35.3], [-6.48, 4.1, 33.97], [-4.06, 4.1, 33.14], [-5.28, 6.12, 33.14], [-5.27, 2.09, 32.3], [-5.29, 4.72, 30.96], [-7.66, 3.48, 31.0], [-5.28, 2.14, 29.52], [-7.69, 2.09, 28.88], [-6.49, 0.07, 28.84], [-6.55, 4.15, 28.11]], "largest_force_eV_per_A": 0.065}, "notes_on_the_results": {"warnings": ["ScF₃'s bare levels, and so the dipole, are those of its partly filled plane, and may be far from a real surface's. So may the line-up, where the crystals hardly bond."]}, "run_times": ["structure search with the learned potential PET-MAD and D3 (210 atoms): 404 s on 16 vCPUs (AMD EPYC).", "r²SCAN+rVV10 potentials and edges of a bulk crystal in our DFT code (4 atoms): 6 s on 16 vCPUs (AMD EPYC).", "HSE06 band edges of a bulk crystal in our DFT code (4 atoms): 5 s on 16 vCPUs (AMD EPYC).", "r²SCAN+rVV10 relaxation of a slab in our DFT code, 5 runs (90 to 210 atoms): 67 to 650 s each on 16 vCPUs (Intel Xeon).", "r²SCAN+rVV10 single point of a slab in our DFT code, 2 runs (210 atoms): 224 to 288 s each on 60 vCPUs (AMD EPYC).", "r²SCAN+rVV10 single point of a slab in our DFT code, 3 runs (90 to 120 atoms): 105 to 282 s each on 16 vCPUs (AMD EPYC, Intel Xeon)."]}